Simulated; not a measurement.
{"material": "I4/mcm Ta₂Si(112) on Pnma Ca₂Ge(100)", "family": "metals on semiconductors and insulators", "design": {"substrate": "Ca2Ge", "film": "Ta2Si", "fit": 1}, "method": "One abrupt interface between two stoichiometric slabs in vacuum, at 0 K, with the film strained to the substrate. Indices are on the axes of each space group's standard setting. Each crystal was relaxed beforehand in r²SCAN+rVV10 in VASP. The learned potential PET-MAD ranked its faces and endings, and with D3 chose the arrangement, and but for magnetic metals and some other magnets set the film's thinning and inner displacements and each slab's far face, which DFT holds as they are. r²SCAN+rVV10 in our DFT code (PAW, 480 eV, dipole correction) relaxed up to 6 Å on each side of the interface, and the same atoms of each slab alone, for up to three pairs of endings. The values are those of the pair with the highest work of separation less the cost of its two cuts, which is the potential's less what the bare slabs gain in DFT. Band edges are those of the unstrained bulk crystals in HSE06, plus any spin–orbit shift from r²SCAN in VASP, lined up by the atoms' potentials in each slab's middle, and followed to the interface along any field there.", "check_against_measurements": {"summary": "The barriers were compared with published measurements on 249 pairs, whatever face was measured and with a pair's two barriers related by its measured gap, and were 0.45 eV off for electrons and 0.53 for holes (root mean square), with the largest misses on wide gaps. Their differences between two substrates under one metal beat predicting none, though for electrons only narrowly without the gaps of over 5 eV, but those between two metals on one substrate didn't: they were 0.44 eV off against 0.38, though 70% of those measured at 0.2 eV or more had the right sign. The works were compared with those of 62 pairs, mostly from liquid drops on ceramics or glass and then raised by 28% (the median by which the solid metals' calculated surface energies exceed their liquids' measured surface tensions), and were 0.76 J/m² too high on average, most of all on nitrides, SiC and diamond, and their differences were worse than predicting none (1.04 against 0.54 J/m²). The dipole is unchecked. Where two metals' barriers were calculated to differ by 0.65 eV or more, the measured difference was typically a third of that, so a ranking of metals is the calculation's, and may not hold in real contacts. The 25 electron barriers that were calculated at 0.6 eV or less, with 1.5 eV or more for holes, were 0.5 eV too low on average. About a fifth of the library was added after this comparison: most of its magnets, ordered alloys and semimetals, every crystal of over 24 atoms, and those with Pr, Nd or a noble gas. Eleven electron barriers with those metals, seven of them Cr's, were then 0.77 eV off, or 0.43 without Cr on BN, which was 2.2 eV too low. Three more were stopped unfinished.", "properties": {"electron barrier": {"bar": "missed, with an error in a change of substrate of 0.63 eV, against a bar of 0.40 and 1.31 for predicting no change", "least_change_taken_as_resolved": "0.65 eV"}, "hole barrier": {"bar": "missed, with an error in a change of substrate of 0.80 eV, against a bar of 0.40 and 1.71 for predicting no change", "least_change_taken_as_resolved": "0.8 eV"}}, "failed": {"a barrier's change between two metals on one substrate": "an error of 0.44 eV, against a bar of 0.40 and 0.38 for predicting no change", "work of separation": "an error in a change of 1.04 J/m², against a bar of 0.45 and 0.54 for predicting no change"}}, "known_limit": "Against measurements of liquid metals on crystals with a gap, this method's works of separation did worse than predicting no change. They are those of ideal, clean faces, and can be many times the measured ones, above all on diamond, SiC and nitrides.", "warnings": ["Nothing tests how far the two crystals would react in time, or whether this interface could be grown. Other faces, endings or oxygen contents can give very different values."], "caution": "Some of these results are doubtful; see the notes after them.", "substrate": {"formula": "Ca2Ge", "space_group": "Pnma", "lattice_lengths_A": [7.615, 4.823, 8.999], "face": "(100)", "cells_in_the_ending": 1, "outer_planes_before_relaxing": "Ca, Ca at 1.0 Å, Ge₂ at 1.8 Å, Ca at 2.5 Å (the cut goes through a plane of Ca₂, and leaves it partly filled, with Ca)", "on_the_relaxed_bare_face": "each element's outermost atom lies at a depth of 0.0 Å for Ca and 1.1 Å for Ge", "hse06_gap_eV": 0.69, "r2scan_rvv10_gap_without_spin_orbit_coupling_eV": 0.56, "spin_orbit_coupling_included": true, "bare_ionisation_energy_eV": 2.42, "bare_electron_affinity_eV": 1.73}, "film": {"formula": "Ta2Si", "space_group": "I4/mcm", "lattice_lengths_A": [6.152, 6.152, 5.042], "face": "(112)", "cells_in_the_ending": 1, "outer_planes_before_relaxing": "Ta, Ta at 0.8 Å, Ta₂Si₂ at 1.5 Å, Ta at 2.2 Å", "on_the_relaxed_bare_face": "each element's outermost atom lies at a depth of 0.0 Å for Ta and 1.0 Å for Si", "note": "The lattice lengths are the unstrained crystal's, and the bare levels the strained film's.", "bare_work_function_eV": 3.76}, "fit": "1 cell of Ta₂Si(112) on 1 of Ca₂Ge(100), with [11-1] along [010], in 43.4 Å² and 72 atoms; the film is strained by +3.4% and −4.1% in the plane and +0.4% along its normal", "values": {"electron_barrier_eV": 0.36, "hole_barrier_eV": 0.34, "work_of_separation_J_per_m2": 2.31, "shortest_distance_across_A": 2.63, "interface_dipole_eV": 1.68}, "standard_errors": {}, "definitions": {"electron_barrier_eV": "The substrate's conduction edge less the Fermi level.", "hole_barrier_eV": "The Fermi level less the substrate's valence edge.", "work_of_separation_J_per_m2": "The energy to part the interface into two relaxed slabs, with the film still strained.", "shortest_distance_across_A": "The shortest distance between an atom of the substrate and one of the film.", "interface_dipole_eV": "How far joining raises the film's levels against the substrate's, from where a common vacuum level puts them."}, "search": ["the learned potential PET-MAD, with D3's dispersion, relaxed 30 placings of 3 pairs of endings, and has a work of separation of 2.41 J/m² for this one", "Ca₂Ge ends, before relaxing and in one cell of its face, in Ca, Ca at 1.0 Å, Ge₂ at 1.8 Å, Ca at 2.5 Å (the cut goes through a plane of Ca₂, and leaves it partly filled, with Ca)", "Ta₂Si ends, before relaxing and in one cell of its face, in Ta, Ta at 0.8 Å, Ta₂Si₂ at 1.5 Å, Ta at 2.2 Å"], "other_endings": ["in the same DFT with Ta₂Si ending in Ta₂Si₂, Ta at 0.7 Å, Ta at 1.5 Å, Ta₂Si₂ at 2.2 Å, which ranks 0.32 J/m² behind: electron barrier 0.27 eV, hole barrier 0.43 eV, dipole +2.15 eV and work of separation 2.00 J/m², with a bare work function of 4.14 eV for Ta₂Si and Si–Ge nearest across (its joined cell's furthest atom, of Ca, moved 0.64 Å)", "in the same DFT with Ta₂Si ending in Ta, Ta₂Si₂ at 0.7 Å, Ta at 1.4 Å, Ta at 2.2 Å, which ranks 0.51 J/m² behind: electron barrier 0.22 eV, hole barrier 0.48 eV, dipole +2.04 eV and work of separation 1.73 J/m², with a bare work function of 3.99 eV for Ta₂Si and Si–Ca nearest across (its joined cell's furthest atom, of Ca, moved 0.57 Å)"], "bonding": "shortest distance across 2.63 Å (Ta–Ge, the film's atom first); contacts within 1.17 times their covalent radii and 0.7 Å of both atoms' shortest: Ta–Ge 4.6 per nm² at 2.63–2.85 Å, Si–Ca 4.6 per nm² at 2.79–2.92 Å, Ta–Ca 13.8 per nm² at 3.25–3.36 Å", "structure": {"cell_A": [[4.823, 0.0, 0.0], [0.0, 8.999, 0.0], [0.0, 0.0, 50.4]], "symbols": "Ca Ca Ge Ge Ca Ca Ca Ca Ge Ge Ca Ca Ca Ca Ge Ge Ca Ca Ca Ca Ge Ge Ca Ca Ca Ca Ge Ge Ca Ca Ca Ca Ge Ge Ca Ca Ta Ta Si Si Ta Ta Ta Ta Si Si Ta Ta Ta Ta Si Si Ta Ta Ta Ta Si Si Ta Ta Ta Ta Si Si Ta Ta Ta Ta Si Si Ta Ta", "substrate_atoms": 36, "positions_from_the_learned_potential_A": [[1.2, 7.31, 7.69], [1.2, 3.65, 8.16], [3.61, 5.56, 8.78], [1.21, 0.96, 9.25], [3.62, 8.48, 9.88], [3.62, 2.9, 10.77], [1.21, 6.12, 11.13], [1.21, 0.69, 12.22], [3.62, 8.07, 12.87], [1.21, 3.57, 12.93], [3.62, 5.19, 13.63], [3.62, 1.6, 14.66], [1.21, 7.39, 14.94], [1.21, 3.81, 15.98], [3.62, 5.43, 16.68], [1.21, 0.93, 16.73], [3.62, 8.31, 17.44], [3.62, 2.89, 18.47], [1.21, 6.1, 18.75], [1.21, 0.69, 19.79], [3.62, 8.07, 20.49], [1.21, 3.57, 20.54], [3.62, 5.19, 21.24], [3.62, 1.6, 22.28], [1.21, 7.39, 22.56], [1.21, 3.81, 23.59], [3.62, 5.43, 24.3], [1.21, 0.94, 24.38], [3.62, 8.3, 25.0], [3.64, 2.85, 25.96], [1.13, 6.06, 26.43], [1.25, 0.52, 27.46], [3.72, 7.96, 27.94], [1.06, 3.48, 28.23], [3.43, 5.2, 29.06], [3.47, 1.95, 29.33], [1.22, 4.84, 42.45], [1.22, 2.11, 42.45], [3.63, 5.79, 42.71], [3.63, 1.16, 42.71], [4.8, 7.97, 41.78], [3.53, 3.48, 41.31], [2.29, 0.42, 40.47], [2.29, 6.53, 40.47], [4.69, 1.27, 40.44], [4.69, 5.68, 40.44], [1.18, 3.48, 39.71], [4.64, 7.98, 39.02], [3.49, 4.89, 38.28], [3.49, 2.06, 38.28], [1.08, 5.75, 38.29], [1.08, 1.2, 38.29], [2.29, 7.97, 37.57], [1.05, 3.47, 36.85], [4.69, 0.36, 36.11], [4.69, 6.59, 36.11], [2.27, 1.24, 36.11], [2.28, 5.71, 36.12], [3.52, 3.47, 35.39], [2.22, 7.97, 34.67], [1.04, 4.9, 33.94], [1.04, 2.05, 33.96], [3.47, 5.74, 33.94], [3.47, 1.21, 33.94], [4.71, 7.96, 33.23], [3.4, 3.48, 32.46], [2.22, 0.38, 31.83], [2.2, 6.57, 31.85], [4.66, 1.26, 31.75], [4.64, 5.68, 31.66], [1.07, 3.47, 31.06], [4.42, 8.0, 30.48]], "relaxed_positions_A": [[1.2, 7.31, 7.69], [1.2, 3.65, 8.16], [3.61, 5.56, 8.78], [1.21, 0.96, 9.25], [3.62, 8.48, 9.88], [3.62, 2.9, 10.77], [1.21, 6.12, 11.13], [1.21, 0.69, 12.22], [3.62, 8.07, 12.87], [1.21, 3.57, 12.93], [3.62, 5.19, 13.63], [3.62, 1.6, 14.66], [1.21, 7.39, 14.94], [1.21, 3.81, 15.98], [3.62, 5.43, 16.68], [1.21, 0.93, 16.73], [3.62, 8.31, 17.44], [3.62, 2.89, 18.47], [1.21, 6.1, 18.75], [1.21, 0.69, 19.79], [3.62, 8.07, 20.49], [1.21, 3.57, 20.54], [3.62, 5.19, 21.24], [3.62, 1.6, 22.28], [1.21, 7.39, 22.56], [1.21, 3.81, 23.59], [3.62, 5.43, 24.3], [1.21, 0.95, 24.38], [3.62, 8.3, 25.03], [3.62, 2.88, 25.99], [1.15, 6.05, 26.48], [1.24, 0.5, 27.52], [3.71, 7.94, 27.97], [1.1, 3.47, 28.24], [3.46, 5.18, 29.09], [3.5, 1.94, 29.35], [1.18, 4.83, 42.53], [1.19, 2.1, 42.53], [3.59, 5.78, 42.8], [3.59, 1.15, 42.8], [4.77, 7.96, 41.87], [3.49, 3.47, 41.39], [2.26, 0.41, 40.56], [2.26, 6.52, 40.55], [4.65, 1.26, 40.52], [4.65, 5.67, 40.52], [1.15, 3.46, 39.79], [4.61, 7.97, 39.11], [3.46, 4.88, 38.37], [3.46, 2.05, 38.37], [1.04, 5.74, 38.37], [1.04, 1.19, 38.37], [2.26, 7.96, 37.65], [1.01, 3.46, 36.93], [4.65, 0.35, 36.2], [4.65, 6.58, 36.2], [2.24, 1.23, 36.2], [2.24, 5.7, 36.2], [3.48, 3.47, 35.43], [2.24, 7.97, 34.75], [1.03, 4.91, 34.02], [1.04, 2.02, 34.03], [3.45, 5.73, 34.0], [3.46, 1.19, 34.0], [4.69, 7.94, 33.26], [3.39, 3.46, 32.51], [2.22, 0.39, 31.9], [2.22, 6.54, 31.9], [4.66, 1.24, 31.78], [4.65, 5.66, 31.71], [1.05, 3.45, 31.08], [4.33, 7.98, 30.52]], "largest_force_eV_per_A": 0.031}, "notes_on_the_results": {"warnings": ["Ca₂Ge's bare levels, and so the dipole, are those of its partly filled plane, and may be far from a real surface's. So may the line-up, where the crystals hardly bond."]}, "run_times": ["structure search with the learned potential PET-MAD and D3 (72 atoms): 163 s on 16 vCPUs (AMD EPYC).", "r²SCAN+rVV10 potentials and edges of a bulk crystal in our DFT code (12 atoms): 6 s on 16 vCPUs (AMD EPYC).", "HSE06 band edges of a bulk crystal in our DFT code (12 atoms): 10 s on 16 vCPUs (AMD EPYC).", "r²SCAN+rVV10 relaxation of a slab in our DFT code, 7 runs (36 to 72 atoms): 51 to 226 s each on 16 vCPUs (Intel Xeon).", "r²SCAN+rVV10 single point of a slab in our DFT code, 7 runs (36 to 72 atoms): 41 to 291 s each on 16 vCPUs (Intel Xeon)."]}